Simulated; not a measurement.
{"series": "The cleavage of hcp crystals on (0 0 0 1), with Zn on their sites, 1 in 4 cells", "what_changes": "the crystal", "about": "These values are gathered from the members' own records, and the series may have further members that aren't given here. A pair of members is compared in the methods that have both. The methods disagree on it if two put it in opposite orders, each by more than any stated margin, and it's otherwise too close to tell if one is within that margin. Signs are counted likewise. A percentage is null where the mean size is within the margin. Agreement between methods doesn't show that they're right.", "quantities": [{"quantity": "the change in the relaxed work of separation, in eV for each guest", "methods_and_checks": [{"for": ["Co"], "about": "The work of separation is the energy to part the crystal at a cut, per unit area, and so is the sum of the two new faces' energies. The rigid one moves the two sides apart with no atom relaxed, and the traction is its slope with the opening. The relaxed work's change for each guest is the guest's energy on the new face less that in the crystal, which is the segregation energy in Rice and Wang's theory of embrittlement. A negative one weakens the crystal. The number of guests is fixed, as in a fast fracture, and every cell is neutral. PBEsol relaxed a member in VASP 6.6.1 (a patched build), and any other functional is a single point on its structures, strained to its own lattice but for HSE06 and r²SCAN+rVV10. On the cases calculated so far, the main method missed its check against published measurements, most of them taken from abstracts or at second hand: against solutes' measured enthalpies of segregation to elements' surfaces, the sign was right in 63 of 69. The size was off by 85% (0.33 eV) at the median of 30, and typically 1.7 times the measured one, and the order was right in 87% of the pairs whose measurements differ by over 30%."}, {"for": ["Ru"], "about": "The work of separation is the energy to part the crystal at a cut, per unit area, and so is the sum of the two new faces' energies. The rigid one moves the two sides apart with no atom relaxed, and the traction is its slope with the opening. The relaxed work's change for each guest is the guest's energy on the new face less that in the crystal, which is the segregation energy in Rice and Wang's theory of embrittlement. A negative one weakens the crystal. The number of guests is fixed, as in a fast fracture, and every cell is neutral. r²SCAN relaxed a member in VASP 6.6.1 (a patched build), and any other functional is a single point on its structures, strained to its own lattice but for HSE06 and r²SCAN+rVV10. On the cases calculated so far, the main method missed its check against published measurements, most of them taken from abstracts or at second hand: against solutes' measured enthalpies of segregation to elements' surfaces, the sign was right in 63 of 69. The size was off by 85% (0.33 eV) at the median of 30, and typically 1.7 times the measured one, and the order was right in 87% of the pairs whose measurements differ by over 30%."}], "members": [{"member": "Co", "PBEsol": -0.81, "r2SCAN": -0.73, "RPBE": -0.78, "r2SCAN+rVV10": -0.75}, {"member": "Ru", "note": "From either of two starts, a single point for PBEsol's value kept under half the moments of the state that it repeats, so it may be another magnetic state's. From either of two starts, a single point for RPBE's value kept under half the moments of the state that it repeats, so it may be another magnetic state's. r²SCAN gave the host's atoms at the faces moments of up to 0.48 μB, though the crystal isn't a magnet. It tends to overstate metals' magnetism.", "r2SCAN": -1.29, "PBEsol": -1.35, "RPBE": -1.26, "r2SCAN+rVV10": -1.32}], "agreement": {"margin": 0.03, "all methods": {"on_each_member's_sign": {"agree": 2, "disagree": 0}, "on_each_pair's_order": {"agree": 1, "disagree": 0}}, "r2SCAN against PBEsol": {"on_each_member's_sign": {"agree": 2, "disagree": 0}, "on_each_pair's_order": {"agree": 1, "disagree": 0}, "mean_difference": 0.07, "mean_absolute_difference_as_percent_of_the_mean_size": 6.5, "mean_absolute_difference_in_changes_between_members_as_percent_of_their_mean_size": 3.7}, "RPBE against PBEsol": {"on_each_member's_sign": {"agree": 2, "disagree": 0}, "on_each_pair's_order": {"agree": 1, "disagree": 0}, "mean_difference": 0.06, "mean_absolute_difference_as_percent_of_the_mean_size": 5.6, "mean_absolute_difference_in_changes_between_members_as_percent_of_their_mean_size": 11.1}, "r2SCAN+rVV10 against PBEsol": {"on_each_member's_sign": {"agree": 2, "disagree": 0}, "on_each_pair's_order": {"agree": 1, "disagree": 0}, "mean_difference": 0.045, "mean_absolute_difference_as_percent_of_the_mean_size": 4.2, "mean_absolute_difference_in_changes_between_members_as_percent_of_their_mean_size": 5.6}}}, {"quantity": "the change in the peak of the rigid traction, in per cent", "methods_and_checks": [{"for": ["Co"], "about": "The work of separation is the energy to part the crystal at a cut, per unit area, and so is the sum of the two new faces' energies. The rigid one moves the two sides apart with no atom relaxed, and the traction is its slope with the opening. The relaxed work's change for each guest is the guest's energy on the new face less that in the crystal, which is the segregation energy in Rice and Wang's theory of embrittlement. A negative one weakens the crystal. The number of guests is fixed, as in a fast fracture, and every cell is neutral. PBEsol relaxed a member in VASP 6.6.1 (a patched build), and any other functional is a single point on its structures, strained to its own lattice but for HSE06 and r²SCAN+rVV10. On the cases calculated so far, the main method missed its check against published measurements, most of them taken from abstracts or at second hand: against solutes' measured enthalpies of segregation to elements' surfaces, the sign was right in 63 of 69. The size was off by 85% (0.33 eV) at the median of 30, and typically 1.7 times the measured one, and the order was right in 87% of the pairs whose measurements differ by over 30%."}, {"for": ["Ru"], "about": "The work of separation is the energy to part the crystal at a cut, per unit area, and so is the sum of the two new faces' energies. The rigid one moves the two sides apart with no atom relaxed, and the traction is its slope with the opening. The relaxed work's change for each guest is the guest's energy on the new face less that in the crystal, which is the segregation energy in Rice and Wang's theory of embrittlement. A negative one weakens the crystal. The number of guests is fixed, as in a fast fracture, and every cell is neutral. r²SCAN relaxed a member in VASP 6.6.1 (a patched build), and any other functional is a single point on its structures, strained to its own lattice but for HSE06 and r²SCAN+rVV10. On the cases calculated so far, the main method missed its check against published measurements, most of them taken from abstracts or at second hand: against solutes' measured enthalpies of segregation to elements' surfaces, the sign was right in 63 of 69. The size was off by 85% (0.33 eV) at the median of 30, and typically 1.7 times the measured one, and the order was right in 87% of the pairs whose measurements differ by over 30%."}], "members": [{"member": "Co", "PBEsol": -8.3, "r2SCAN": -10.4, "RPBE": -10.1, "r2SCAN+rVV10": -10.0}, {"member": "Ru", "note": "From either of two starts, a single point for PBEsol's value kept under half the moments of the state that it repeats, so it may be another magnetic state's. From either of two starts, a single point for RPBE's value kept under half the moments of the state that it repeats, so it may be another magnetic state's. r²SCAN gave the host's atoms at the faces moments of up to 0.48 μB, though the crystal isn't a magnet. It tends to overstate metals' magnetism.", "r2SCAN": -13.4, "PBEsol": -12.9, "RPBE": -14.3, "r2SCAN+rVV10": -12.9}], "agreement": {"margin": 1.0, "all methods": {"on_each_member's_sign": {"agree": 2, "disagree": 0}, "on_each_pair's_order": {"agree": 1, "disagree": 0}}, "r2SCAN against PBEsol": {"on_each_member's_sign": {"agree": 2, "disagree": 0}, "on_each_pair's_order": {"agree": 1, "disagree": 0}, "mean_difference": -1.3, "mean_absolute_difference_as_percent_of_the_mean_size": 12.3, "mean_absolute_difference_in_changes_between_members_as_percent_of_their_mean_size": 34.8}, "RPBE against PBEsol": {"on_each_member's_sign": {"agree": 2, "disagree": 0}, "on_each_pair's_order": {"agree": 1, "disagree": 0}, "mean_difference": -1.6, "mean_absolute_difference_as_percent_of_the_mean_size": 15.1, "mean_absolute_difference_in_changes_between_members_as_percent_of_their_mean_size": 8.7}, "r2SCAN+rVV10 against PBEsol": {"on_each_member's_sign": {"agree": 2, "disagree": 0}, "on_each_pair's_order": {"agree": 1, "disagree": 0}, "mean_difference": -0.85, "mean_absolute_difference_as_percent_of_the_mean_size": 8.0, "mean_absolute_difference_in_changes_between_members_as_percent_of_their_mean_size": 37.0}}}]}